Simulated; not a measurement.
{"reaction": "RuCl2(CO)2 + N2O → RuOCl2(CO)2 + N2", "what": "Oxidation in the gas: N2O gives its O to the metal.", "about": "One reaction of two uncharged molecules in the gas. The first is a precursor for atomic layer or chemical vapour deposition, a fragment of one or the product of its earlier exchanges, and the other a co-reactant, etchant, by-product or radical that it may meet. Such reactions run where doses overlap, and are only analogues of those on a surface. The reaction was listed by rule, so the same pair may react faster in another way, and its molecules may never have been made. Each is taken as a monomer, though some, such as BH3 and many of Al's, dimerise. Formulas show which atoms are joined, and no multiple bonds.", "method": {"program": "PySCF 2.15.1, in Gaussian basis sets with density fitting. Elements beyond Kr have scalar-relativistic core potentials, and lighter ones no relativity.", "search": "The learned potential OrbMol-v2 searched each molecule's shapes, conformers and spins. It sought the path from random guesses with the bonds half made, and by drawing the free molecules together, and followed each saddle down on both sides. Isomers of one complex are taken to interconvert freely.", "structures": "The lowest few forms of each molecule and the lowest path's saddles were relaxed in ωB97X-D3(BJ), in def2-TZVP with def2-SVP on C and H. So were that path's intermediates, and the reactants' complex and the deepest one where the potential binds them by over 34 kJ/mol, in one whole spin. That functional also gave the harmonic vibrations (by finite differences), the dipoles, the Mayer bond orders and the Hirshfeld charges, whose free atoms are spherical, spin-restricted Hartree–Fock ones.", "energies": "Single points on those structures in def2-TZVPD, with no counterpoise correction. ωB97M-V is the main method, and each molecule has the spin that is lowest in it. Open shells are unrestricted, and so is a singlet saddle, pair's complex or molecule with a partly filled d shell, where ωB97X-D3(BJ) finds that lower. Those states were tested for stability only in that functional, from which the others start. The d⁰ molecules of Cr, Ru and Os were tested too, unless a doubt says otherwise, but are taken as open shells only where all four functionals prefer that by 8 kJ/mol or more, since exact exchange favours it. Other singlet molecules are restricted and untested. r²SCAN has no exact exchange, and usually puts barriers too low. Spin–orbit coupling is left out, but for the levels of free O, OH and halogen atoms, which are from separate first-order PBE0 runs in our DFT code.", "CCSD(T)": "On restricted Hartree–Fock orbitals with a frozen core, in def2-TZVPP, plus MP2's change on going to def2-QZVPP. It isn't extrapolated to a complete basis. Transition metals' outer s and p shells, and the d shells of Ga to Br and In to I, are correlated in these valence bases with no counterpoise correction, which overbinds their saddles and complexes (by up to 26 kJ/mol, or 39%, in a few tests in MP2).", "thermal_terms": "Ideal gases at 1 bar, of rigid rotors with unscaled harmonic vibrations, each in one conformer. The entropy of modes under about 100 cm⁻¹ is damped by Grimme's formula. All the methods share these terms.", "rates": "Transition-state theory from the free reactants over each saddle, with Eckart's tunnelling. That is in series with their meeting, as hard spheres 5 Å across, and with the products' parting, by detailed balance with such a meeting (or for a single product, with its falling apart at kT/h). They're forward rates, in the limit of high pressure, with any complex in a steady state. An error of 10 kJ/mol changes one eightfold at 300 °C. The shared entropies' error can be tenfold too, and isn't in the spread."}, "known_errors": ["Against measurements on small molecules, ωB97M-V missed three of our five marks. Its reaction enthalpies are off by 7 kJ/mol on average (8%) in 27 cases with no transition metal, which passed, and by 20 (24%) in 14 with one, which missed. Its 16 rates of abstraction are off threefold on average, which passed. Its 12 other rates are off twentyfold, and their changes between like cases by 106%, which missed. The worst are its only two of transition metals: Ti(NMe2)4 with NH3 is ten million times too slow, for no known reason, and Fe(CO)4 with H2, which changes spin, 20,000 times too fast. Its 20 activation energies are off by 7 kJ/mol (42%), which missed. In that order CCSD(T), which lacks that Ti case, is off by 6%, 16%, elevenfold, eightfold and 21%. Four more cases have no calculated rate. Nearly all the rates are of silanes and germanes, and none is of Mo, W, Ru, Rh or Ir, nor of an exchange between centres, a silylation, an addition to an oxo or a transfer of O.", "In 47 random cases with a rate, most of them small, a separate search from other random starts gave one over ten times higher in 1 (2%), by 300,000 times, and over ten times lower in 2.", "DFT refines only the potential's lowest saddle for a stage, unless that fails. "], "molecules": {"RuCl2(CO)2": {"spin": "singlet", "charges_e": ["Ru +0.47"], "dipole_D": 1.13, "symmetry_number": 2}, "N2O": {"spin": "singlet", "reacting_bonds": ["N–O 1.18 Å, order 1.74"], "charges_e": ["N +0.22"], "dipole_D": 0.16, "symmetry_number": 1}, "RuOCl2(CO)2": {"spin": "singlet", "other_spins_over_it_kJ_mol": {"triplet": {"ωB97M-V": 1.1, "PW6B95-D3(BJ)": -0.3, "PBE0-D3(BJ)": -2.6, "r²SCAN-D4": 0.9}}, "reacting_bonds": ["Ru–O 1.72 Å, order 1.76"], "charges_e": ["Ru +0.48"], "dipole_D": 0.65, "symmetry_number": 2}, "N2": {"spin": "singlet", "dipole_D": 0.0, "symmetry_number": 2}}, "reaction_enthalpy_at_298_K_kJ_mol": {"ωB97M-V": -83.1, "PW6B95-D3(BJ)": -52.3, "PBE0-D3(BJ)": -26.4, "r²SCAN-D4": -36.2, "CCSD(T)": -111.3, "range": "84.9 kJ/mol, 137% of their mean size", "signs": "agree"}, "of_which_zero_point_kJ_mol": -9.4, "reaction_entropy_at_298_K_J_mol_K": 2.4, "ωB97M-V_reaction_free_energy_at_1_bar_kJ_mol": {"100 °C": -84.0, "200 °C": -84.5, "300 °C": -85.2, "400 °C": -85.9}, "paths": [{"whole_spin": "singlet", "tries": 656, "path": "The lowest found. A lower one may exist.", "stages": [{"saddle_between": "the reactants' complex and the products' complex, by descents in DFT", "imaginary_mode_cm-1": "688i", "enthalpy_over_the_free_reactants_at_298_K_kJ_mol": {"ωB97M-V": 90.9, "PW6B95-D3(BJ)": 97.4, "PBE0-D3(BJ)": 106.6, "r²SCAN-D4": 72.8, "CCSD(T)": 58.9, "range": "47.7 kJ/mol, 56% of their mean size", "signs": "agree"}, "of_which_zero_point_kJ_mol": -4.9, "entropy_at_298_K_J_mol_K": -142.2, "parting": ["N–O 1.63 Å, order 0.49"], "forming": ["Ru–O 1.89 Å, order 0.90"], "charge_on_the_first_reactants_atoms_e": 0.03, "structure_Å": "Ru 0.00 0.00 0.00; C -1.36 -1.14 0.34; O -2.24 -1.83 0.56; C 1.25 -1.50 -0.20; O 1.97 -2.37 -0.28; Cl -1.26 1.87 0.25; Cl 0.79 -0.03 2.19; N -1.56 1.84 -3.31; N -1.13 1.34 -2.44; O -0.14 0.16 -1.88"}], "lowest_complexes_found": [{"what": "the reactants' complex", "enthalpy_over_the_free_reactants_at_298_K_kJ_mol": {"ωB97M-V": -53.9, "PW6B95-D3(BJ)": -41.8, "PBE0-D3(BJ)": -39.1, "r²SCAN-D4": -37.7, "range": "16.2 kJ/mol, 38% of their mean size", "signs": "agree"}, "entropy_at_298_K_J_mol_K": -137.9, "parting": ["N–O 1.20 Å, order 1.42"], "forming": ["Ru–O 2.28 Å, order 0.20"], "charge_on_the_first_reactants_atoms_e": -0.15}]}], "rates": {"°C": [100, 200, 300, 400], "log10_rate_constant_cm3_per_molecule_and_s": {"ωB97M-V": [-26.4, -23.6, -21.7, -20.3], "PW6B95-D3(BJ)": [-27.4, -24.3, -22.3, -20.9], "PBE0-D3(BJ)": [-28.6, -25.3, -23.1, -21.6], "r²SCAN-D4": [-23.9, -21.6, -20.1, -18.9], "CCSD(T)": [-22.0, -20.1, -18.8, -17.9], "range": [6.6, 5.2, 4.3, 3.7]}, "ωB97M-V_log10_chance_per_collision": [-17.0, -14.2, -12.4, -11.0], "ωB97M-V_limited_at_300_°C_by": "a saddle", "ωB97M-V_tunnelling_factor_at_the_highest_saddle": [1.4, 1.2, 1.1, 1.1]}, "doubts": ["N2O's saddles are easily missed. In 49 such reactions of carbonyls, half as many tries again raised three rates (6%) by two to six powers of ten, so a far faster path may exist.", "Some of these results are doubtful; see the notes after them."], "notes_on_the_results": {"doubts": ["RuOCl2(CO)2 mixes spins (⟨S²⟩ is 0.10 in ωB97M-V, for 0), so one determinant describes it poorly, and nothing was projected out.", "RuOCl2(CO)2 is lower as a triplet in PBE0-D3(BJ) (3 kJ/mol), but every method's values are for the singlet."]}, "run_times": ["search over shapes, conformers and spins, with the learned potential OrbMol-v2, 4 runs (2 to 8 atoms): 12 to 40 s each on 4 vCPUs (AMD EPYC, Intel Xeon).", "ωB97X-D3(BJ) relaxations and vibrations, and single points in four functionals, in PySCF, 2 runs (7 to 8 atoms): 2,445 to 4,495 s each on 16 vCPUs (AMD EPYC).", "ωB97X-D3(BJ) relaxations and vibrations, and single points in four functionals, in PySCF, 2 runs (2 to 3 atoms): 9 to 39 s each on 4 vCPUs (AMD EPYC).", "search for a reaction's path, with the learned potential OrbMol-v2, 3 runs (10 atoms): 339 to 582 s each on 16 vCPUs (AMD EPYC, Intel Xeon).", "ωB97X-D3(BJ) saddle search and vibrations, and single points in four functionals, in PySCF (10 atoms): 1,385 s on 16 vCPUs (AMD EPYC).", "ωB97X-D3(BJ) relaxation of a complex, its vibrations, and single points in four functionals, in PySCF (10 atoms): 1,084 s on 16 vCPUs (AMD EPYC).", "CCSD(T) in a triple-zeta basis, and MP2 in that and a quadruple-zeta one, in PySCF (10 atoms): 3,275 s on 32 vCPUs (AMD EPYC).", "CCSD(T) in a triple-zeta basis, and MP2 in that and a quadruple-zeta one, in PySCF, 2 runs (7 to 8 atoms): 521 to 1,368 s each on 16 vCPUs (AMD EPYC).", "CCSD(T) in a triple-zeta basis, and MP2 in that and a quadruple-zeta one, in PySCF, 2 runs (2 to 3 atoms): 11 to 19 s each on 4 vCPUs (AMD EPYC).", "search for forms with the ligands in other places, with the learned potential OrbMol-v2 (8 atoms): 17 s on 4 vCPUs (AMD EPYC)."]}